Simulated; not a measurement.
{"series": "Local modes of H_i in cubic BN, by charge", "what_changes": "the charge", "about": "These values are gathered from the members' own records, and the series may have further members that aren't given here. A pair of members is compared in the methods that have both. The methods disagree on it if two put it in opposite orders, each by more than any stated margin, and it's otherwise too close to tell if one is within that margin. Signs are counted likewise. A percentage is null where the mean size is within the margin. Agreement between methods doesn't show that they're right.", "quantities": [{"quantity": "the harmonic wavenumber of the highest local vibrational mode of the defect's light atoms and their neighbours, in cm⁻¹", "methods_and_checks": ["Plane-wave PAW DFT in VASP, by finite displacements, in cells of 64 to 224 sites. Each method relaxes the defect itself, on one fixed lattice. A mode counts as local only outside the host's phonon bands, so a defect with none may still vibrate faster than one whose mode lies in a gap between them. Another method's value is for the mode that is highest in r²SCAN, though it may not be that method's own highest. It's r²SCAN's value times their ratio, which may be from a smaller cell or fewer k-points. A small v is a vacancy. For modes of H, r²SCAN passed a check against 43 measured lines, mostly stretches, in Si, Ge, III–V and II–VI compounds and oxides. Taking the anharmonic fundamental where one is given, it was 3.3% off on average and 12% at worst, and its changes between defects in one host were 15% off, with the right sign in all 61 that were over 3%. Ten of those stretches have only a harmonic value, which was 5% too high on average. With the same anharmonic shifts, HSE06 was about 4% off (mostly too high), PBEsol 6% (mostly too low) and RPBE 3%."], "members": [{"member": "-1", "note": "In r²SCAN it lies 101% above the host's phonon bands. The light atom with the largest share is H (96%), which is nearest to B at 1.18 Å.", "r²SCAN": 2635.0, "HSE06": 2705.0, "PBEsol": 2319.0, "RPBE": 2416.0}, {"member": "0", "note": "In r²SCAN it lies 109% above the host's phonon bands. The light atom with the largest share is H (96%), which is nearest to N at 1.06 Å and B at 1.29 Å.", "r²SCAN": 2741.0, "HSE06": 2724.0, "PBEsol": 2890.0, "RPBE": 2866.0}, {"member": "+1", "note": "In r²SCAN it lies 168% above the host's phonon bands. The light atom with the largest share is H (94%), which is nearest to N at 1.00 Å and B at 1.40 Å.", "r²SCAN": 3520.0, "HSE06": 3542.0, "PBEsol": 3129.0, "RPBE": 3381.0}], "agreement": {"margin": 10.0, "all methods": {"on_each_member's_sign": {"agree": 3, "disagree": 0}, "on_each_pair's_order": {"agree": 3, "disagree": 0}}, "HSE06 against r²SCAN": {"on_each_member's_sign": {"agree": 3, "disagree": 0}, "on_each_pair's_order": {"agree": 3, "disagree": 0}, "mean_difference": 25.0, "mean_absolute_difference_as_percent_of_the_mean_size": 1.2, "mean_absolute_difference_in_changes_between_members_as_percent_of_their_mean_size": 9.8}, "PBEsol against r²SCAN": {"on_each_member's_sign": {"agree": 3, "disagree": 0}, "on_each_pair's_order": {"agree": 3, "disagree": 0}, "mean_difference": -186.0, "mean_absolute_difference_as_percent_of_the_mean_size": 9.6, "mean_absolute_difference_in_changes_between_members_as_percent_of_their_mean_size": 61.0}, "RPBE against r²SCAN": {"on_each_member's_sign": {"agree": 3, "disagree": 0}, "on_each_pair's_order": {"agree": 3, "disagree": 0}, "mean_difference": -77.7, "mean_absolute_difference_as_percent_of_the_mean_size": 5.4, "mean_absolute_difference_in_changes_between_members_as_percent_of_their_mean_size": 38.9}}}]}